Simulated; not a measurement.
{"series": "The cleavage of fcc crystals on (1 1 1), with Rh on their sites, 1 in 4 cells", "what_changes": "the crystal", "about": "These values are gathered from the members' own records, and the series may have further members that aren't given here. A pair of members is compared in the methods that have both. The methods disagree on it if two put it in opposite orders, each by more than any stated margin, and it's otherwise too close to tell if one is within that margin. Signs are counted likewise. A percentage is null where the mean size is within the margin. Agreement between methods doesn't show that they're right.", "quantities": [{"quantity": "the change in the relaxed work of separation, in eV for each guest", "methods_and_checks": ["The work of separation is the energy to part the crystal at a cut, per unit area, and so is the sum of the two new faces' energies. The rigid one moves the two sides apart with no atom relaxed, and the traction is its slope with the opening. The relaxed work's change for each guest is the guest's energy on the new face less that in the crystal, which is the segregation energy in Rice and Wang's theory of embrittlement. A negative one weakens the crystal. The number of guests is fixed, as in a fast fracture, and every cell is neutral. r²SCAN relaxed a member in VASP 6.6.1 (a patched build), and any other functional is a single point on its structures, strained to its own lattice but for HSE06 and r²SCAN+rVV10. On the cases calculated so far, the main method missed its check against published measurements, most of them taken from abstracts or at second hand: against solutes' measured enthalpies of segregation to elements' surfaces, the sign was right in 63 of 69. The size was off by 85% (0.33 eV) at the median of 30, and typically 1.7 times the measured one, and the order was right in 87% of the pairs whose measurements differ by over 30%."], "members": [{"member": "Al", "r2SCAN": 0.09, "PBEsol": 0.19, "RPBE": 0.1, "r2SCAN+rVV10": 0.14}, {"member": "Cu", "r2SCAN": 0.17, "PBEsol": 0.22, "RPBE": 0.22, "r2SCAN+rVV10": 0.2}, {"member": "Ir", "r2SCAN": -0.02, "PBEsol": -0.02, "RPBE": -0.04, "r2SCAN+rVV10": -0.05}], "agreement": {"margin": 0.03, "all methods": {"on_each_member's_sign": {"agree": 2, "disagree": 0, "too_close_to_tell": 1}, "on_each_pair's_order": {"agree": 2, "disagree": 0, "too_close_to_tell": 1}}, "PBEsol against r2SCAN": {"on_each_member's_sign": {"agree": 2, "disagree": 0, "too_close_to_tell": 1}, "on_each_pair's_order": {"agree": 2, "disagree": 0, "too_close_to_tell": 1}, "mean_difference": 0.05, "mean_absolute_difference_as_percent_of_the_mean_size": 53.6, "mean_absolute_difference_in_changes_between_members_as_percent_of_their_mean_size": 52.6}, "RPBE against r2SCAN": {"on_each_member's_sign": {"agree": 2, "disagree": 0, "too_close_to_tell": 1}, "on_each_pair's_order": {"agree": 3, "disagree": 0}, "mean_difference": 0.0133, "mean_absolute_difference_as_percent_of_the_mean_size": 28.6, "mean_absolute_difference_in_changes_between_members_as_percent_of_their_mean_size": 36.8}, "r2SCAN+rVV10 against r2SCAN": {"on_each_member's_sign": {"agree": 2, "disagree": 0, "too_close_to_tell": 1}, "on_each_pair's_order": {"agree": 3, "disagree": 0}, "mean_difference": 0.0167, "mean_absolute_difference_as_percent_of_the_mean_size": 39.3, "mean_absolute_difference_in_changes_between_members_as_percent_of_their_mean_size": 42.1}}}, {"quantity": "the change in the peak of the rigid traction, in per cent", "methods_and_checks": ["The work of separation is the energy to part the crystal at a cut, per unit area, and so is the sum of the two new faces' energies. The rigid one moves the two sides apart with no atom relaxed, and the traction is its slope with the opening. The relaxed work's change for each guest is the guest's energy on the new face less that in the crystal, which is the segregation energy in Rice and Wang's theory of embrittlement. A negative one weakens the crystal. The number of guests is fixed, as in a fast fracture, and every cell is neutral. r²SCAN relaxed a member in VASP 6.6.1 (a patched build), and any other functional is a single point on its structures, strained to its own lattice but for HSE06 and r²SCAN+rVV10. On the cases calculated so far, the main method missed its check against published measurements, most of them taken from abstracts or at second hand: against solutes' measured enthalpies of segregation to elements' surfaces, the sign was right in 63 of 69. The size was off by 85% (0.33 eV) at the median of 30, and typically 1.7 times the measured one, and the order was right in 87% of the pairs whose measurements differ by over 30%."], "members": [{"member": "Al", "r2SCAN": 14.8, "PBEsol": 20.7, "RPBE": 17.3, "r2SCAN+rVV10": 15.0}, {"member": "Cu", "r2SCAN": 7.3, "PBEsol": 8.4, "RPBE": 10.7, "r2SCAN+rVV10": 7.4}, {"member": "Ir", "r2SCAN": -1.5, "PBEsol": -1.2, "RPBE": -1.8, "r2SCAN+rVV10": -1.5}], "agreement": {"margin": 1.0, "all methods": {"on_each_member's_sign": {"agree": 3, "disagree": 0}, "on_each_pair's_order": {"agree": 3, "disagree": 0}}, "PBEsol against r2SCAN": {"on_each_member's_sign": {"agree": 3, "disagree": 0}, "on_each_pair's_order": {"agree": 3, "disagree": 0}, "mean_difference": 2.43, "mean_absolute_difference_as_percent_of_the_mean_size": 30.9, "mean_absolute_difference_in_changes_between_members_as_percent_of_their_mean_size": 34.4}, "RPBE against r2SCAN": {"on_each_member's_sign": {"agree": 3, "disagree": 0}, "on_each_pair's_order": {"agree": 3, "disagree": 0}, "mean_difference": 1.87, "mean_absolute_difference_as_percent_of_the_mean_size": 26.3, "mean_absolute_difference_in_changes_between_members_as_percent_of_their_mean_size": 22.7}, "r2SCAN+rVV10 against r2SCAN": {"on_each_member's_sign": {"agree": 3, "disagree": 0}, "on_each_pair's_order": {"agree": 3, "disagree": 0}, "mean_difference": 0.1, "mean_absolute_difference_as_percent_of_the_mean_size": 1.3, "mean_absolute_difference_in_changes_between_members_as_percent_of_their_mean_size": 1.2}}}]}